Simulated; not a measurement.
{"formula": "Sc6Ru5Al7", "space_group": "P6_3/mcm", "property": "magnetic ground state among collinear orders", "method": {"name": "r²SCAN", "program": "dft", "known_error": "On metals with no moment on V to Ni or in an f shell in our tests, it told rightly whether a magnet has a net moment or is an antiferromagnet in 4 of 7, gave moments to 7 of 18 that have no magnetic order, and made weak magnets' moments several times too large. Its competing phases and elements may have used any of our builds. Put on one zero, their energies agreed within 0.13 meV per atom in nine of ten, but about one magnetic run in fifty ended in another state."}, "notes": ["The moments are spins alone, and a site's is that within a sphere whose radius is about 0.4 of its atom's shortest bond.", "A label such as Ru1 counts that element's sites, in the structure's order.", "The polarisation is averaged over about 0.1 eV."], "caution": "Some of these results are doubtful; see the notes after them.", "values": {"magnetic_order": "ferromagnetic", "kind_of_order_is_decided_in_this_method": false, "net_moment_μB_per_formula_unit": 0.46, "magnetisation_T": 0.018, "site_moments_μB": {"Ru1": 0.06}, "spin_polarisation_at_fermi_level_percent": 2, "list_of_orders": [{"order": "parallel spins", "energy_meV_per_magnetic_atom": -2.1}, {"order": "no moments", "energy_meV_per_magnetic_atom": 0}]}, "structure": {"cell": {"a": 9.212, "c": 8.201}, "sites": [["Sc", "12k", 0.3242, 0, 0.0523], ["Ru", "4d", "1/3", "2/3", 0], ["Ru", "6g", 0.8265, 0, 0.25], ["Al", "2b", 0, 0, 0], ["Al", "12j", 0.1727, 0.6814, 0.25]], "relaxed_in": "r²SCAN", "starting_structure": "a guess, made by putting other elements into another crystal's structure, and relaxing or resizing it with learned potentials"}, "ground_state": {"method": "r²SCAN", "program": "dft", "energy_above_hull_meV_per_atom": 0}, "notes_on_the_results": {"notes": ["By their coarse meshes of k-points, the list's energies can be several meV off.", "The magnetic order is undecided, since the lowest states are too close to rank with confidence. One of them has no moments, and the values are for another. DFT often gives a metal weak moments that the real one lacks, so this one's may not be real.", "This is the lowest state found from eight collinear starts. The list's distances and energies, per magnetic atom, are from rougher runs with fewer k-points, on the structure relaxed from parallel spins. With the full k-points, and relaxed only where that promised a gain, the best other state lies 0.7 meV per magnetic atom higher. Most of the moment lies outside the spheres of the atoms that count as magnetic, so these energies aren't couplings between those atoms' spins. The atoms that count as magnetic here are 2/5 of the Ru."]}}